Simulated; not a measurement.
{"formula": "FeRh6Ir", "space_group": "Fm-3m", "property": "magnetocrystalline anisotropy and orbital moments", "method": {"name": "r²SCAN with spin–orbit coupling, in the projected form, by second variation, summed by tetrahedra", "program": "dft", "known_error": "On 20 ferromagnetic metals in our tests, given their measured structures and orders, it had the measured easy direction for 16 and the anisotropy constant within a factor of two for 10, but another order can reverse its sign. r²SCAN has no unique form for spins that can tilt. On 60 random magnets with small cells, in the DFT code but with smearing, older PAW data and coarser k-meshes, the spin–orbit part in its multicollinear form, which we trust less, differed from the projected form's by a median of 21%, and had the other sign for 6. In the projected form, second variation came within 10% of self-consistent runs for 56 of the 58 of those that had both."}, "notes": ["With so heavy an element, second variation can be a third off a self-consistent result.", "The anisotropy is for 0 K, and includes the dipolar energy. We haven't tested the orbital moments against measurements.", "The remaining notes are on the crystal's structure and ground state.", "r²SCAN can give a metal moments that are too large, or that the real one lacks, and can choose the wrong order."], "caution": "The crystal's structure or ground state is in some doubt; see the notes after the results.", "structure": {"cell": {"a": 7.59}, "sites": [["Fe", "4a", 0, 0, 0], ["Rh", "24d", 0, 0.25, 0.25], ["Ir", "4b", 0.5, 0.5, 0.5]], "relaxed_in": "r²SCAN", "starting_structure": "a guess, made by putting other elements into another crystal's structure, and relaxing or resizing it with learned potentials"}, "values": {"anisotropy_constant_MJ_per_m3": -0.89, "anisotropy_energy_meV_per_magnetic_atom": -0.61, "easy_plane_at_right_angles_to": "c", "direction_is_clear_of_the_k_point_error": true, "orbital_moments_μB": {"spins along c": {"Fe": 0.058, "Rh": 0.011}, "spins along a": {"Fe": 0.06, "Rh": 0.008}}}, "ground_state": {"method": "r²SCAN", "program": "dft", "energy_above_hull_meV_per_atom": 0, "magnetic_order": "antiferromagnetic"}, "notes_on_the_results": {"notes": ["In the calculated order, spins are opposed in 2/3 of the Fe–Fe pairs at 5.37 Å and in none at 7.59 Å. The real crystal's pattern can be another.", "Spin–orbit coupling is added to the collinear state by second variation. In r²SCAN the spin moments within atomic spheres are Fe ±3.49; Rh ±0.20 and 0.00 μB.", "The spins lie in the plane at right angles to c. Along c they cost 0.61 meV per magnetic atom more, so K = −0.89 MJ/m³, to within about 0.04 from the k-points and how they are summed. The order has less symmetry than the crystal, and this is for the domain whose spins are reversed by the shortest step along [011] and kept by that along [110].", "In meV per magnetic atom, the energy along a less that along c is made of −0.56 from spin–orbit coupling in second variation with smearing, −0.01 from removing the smearing and −0.04 from the dipolar fields between the atoms (without a sample's shape). Half the change in each element's spin–orbit energy is Fe −0.01, Rh −0.12, Ir −0.44. That splits what two elements cause together equally between them, and would add up to the first part if second order were exact.", "Orbital moments are means over a site's atoms, projected on orthogonalised (Löwdin) atomic orbitals, in second variation, and positive where parallel to the atom's spin.", "The dipolar part is summed over the spin density of the run without spin–orbit coupling. It leaves out each atom's field on itself, taking an atom to be all the points that lie nearest to it.", "In its projected form, r²SCAN sees the spin density only along the direction that is being tested, so a tilt of the spins away from that direction has no exchange field.", "The finest k-mesh has 6,615 points. The directions' energies are summed on it by tetrahedra, which have no smearing but converge more slowly with the k-mesh. The density, the spin and orbital moments and the elements' shares have a Gaussian smearing of 0.1 eV. The PAW data and the cutoff, of 627 eV, are the defaults of the DFT code.", "The remaining notes are on the crystal's structure and ground state.", "In its magnetic order, a distortion strains the crystal by up to 0.2%, which is averaged out in the structure that is given."]}, "run_times": {"this_property": ["r²SCAN single point (16 atoms, 245 k-points, spin-polarised): 29 s on 8 vCPUs (Intel Xeon).", "NumPy and SciPy, dipolar sum over the spin density: 9 s on 8 vCPUs (Intel Xeon).", "r²SCAN single point with force-theorem magnetic anisotropy, continued from the converged state, 2 runs (16 atoms, 245 k-points, spin-polarised): 7.1 min (1,960-point k-mesh for the non-self-consistent bands) and 14 min (6,615-point k-mesh for the non-self-consistent bands) on 8 vCPUs (Intel Xeon).", "Together these used 2.9 vCPU-hours."]}}